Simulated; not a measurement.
{"formula": "Sr4V2O9", "space_group": "P-3c1", "property": "elastic stiffness", "method": {"name": "r²SCAN, from the stresses under small strains with the atoms relaxed, at 0 K", "program": "dft", "known_error": "In our tests of r²SCAN on semiconductors and insulators without moments, the bulk modulus was typically 6% from the measured one (167 crystals), and the shear modulus 4%, mostly too high (57)."}, "notes": ["The remaining notes are on the crystal's structure and ground state.", "In our tests on thirteen oxides of pentavalent V, the gap in r²SCAN was from 13% narrower than the measured one to 30% wider, and more often wider."], "caution": "Some of these results are doubtful; see the notes after them.", "values": {"bulk_modulus_GPa": null, "shear_modulus_GPa": null, "young_modulus_GPa": null, "poisson_ratio": null, "elastically_stable": null, "elastic_constants_GPa": null, "density_g_per_cm3": 4.66}, "structure": {"cell": {"a": 5.773, "c": 14.731}, "sites": [["Sr", "4d", "1/3", "2/3", 0.035], ["Sr", "4d", "1/3", "2/3", 0.2995], ["V", "4c", 0, 0, 0.1499], ["O", "6f", 0.243, 0, 0.25], ["O", "12g", 0.0472, 0.2957, 0.9062]], "relaxed_in": "r²SCAN", "starting_structure": "a guess, made by putting other elements into a known structure and scaling its cell"}, "ground_state": {"method": "r²SCAN", "program": "dft", "energy_above_hull_meV_per_atom": 233, "magnetic_order": "none"}, "notes_on_the_results": {"notes": ["A strain of about 1% moves atoms by up to 1.19 Å, and that cell ends about 25 meV per atom below the relaxed crystal. So the crystal is unstable, or only a small barrier keeps it from a lower structure, and there are no reliable elastic constants. Atoms of the site O1, counting that element's sites in the structure's order, move furthest, one of them roughly along [211], under the strain ε₁ = −0.3%, ε₂ = −0.8%, ε₆ = −0.9% (x along a and y in the plane of a and b).", "A linear fit to the stresses all the same gives, in GPa, C₁₁ = 98.5, C₁₂ = 56.6, C₁₃ = 94.1, C₃₃ = 396, C₄₄ = −30.8, C₁₄ = 43.9 (atoms relaxed under strains of about 1%, x along a and y in the plane of a and b). By those the crystal would be mechanically unstable. These numbers may be far off, and don't count as results.", "That fit includes the lower structure's stress, so its numbers aren't this crystal's."]}, "run_times": {"this_property": ["r²SCAN relaxation in a fixed cell for the elastic constants, 4 runs (30 atoms, 50 k-points): from 33 s (8 steps) to 72 s (16 steps) on 16 vCPUs (AMD EPYC), summing to 3.2 min."]}}